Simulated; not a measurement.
{"formula": "Ba2Zn2Sn3", "space_group": "Cmcm", "property": "plasma frequency and Fermi velocity", "method": {"name": "r²SCAN", "program": "The DFT code and BoltzTraP2 26.3.1", "known_error": "In our tests on 28 metals, its plasma frequencies missed the measured ones by 13% in the median and were mostly too high, most of all in the magnets Fe and FeSn, at 1.7 and 2.6 times the measured."}, "notes": ["BoltzTraP2 interpolated the bands from 4389 irreducible k-points. The sums over the Fermi surface are at 300 K, without spin–orbit coupling. The plasma frequency is Drude's, unscreened. All electrons are taken to have one mean free path λ, which isn't calculated. Correlations that make electrons heavier are left out."], "values": {"plasma_frequency_eV": 2.24, "rms_fermi_velocity_1e5_m_per_s": 4.06, "resistivity_times_mean_free_path_1e-16_ohm_m2": 45.4, "lowest_plasma_frequency_eV": 1.72, "highest_plasma_frequency_eV": 2.84, "resistivity_times_mean_free_path_along_best_axis_1e-16_ohm_m2": 31.5, "resistivity_times_mean_free_path_along_worst_axis_1e-16_ohm_m2": 60.9}, "structure": {"cell": {"a": 5.286, "b": 20.846, "c": 7.468}, "sites": [["Ba", "4c", 0, 0.0472, 0.25], ["Ba", "4c", 0, 0.8376, 0.25], ["Zn", "8f", 0, 0.3122, 0.5724], ["Sn", "4c", 0, 0.223, 0.25], ["Sn", "8f", 0, 0.4343, 0.0612]], "relaxed_in": "r²SCAN", "starting_structure": "a guess, made by putting other elements into a known structure and scaling its cell"}, "ground_state": {"method": "r²SCAN", "program": "dft", "energy_above_hull_meV_per_atom": 94, "magnetic_order": "none"}, "notes_on_the_results": {"notes": ["The plasma frequency is 2.84 eV along a, 1.99 along b and 1.72 along c, with a root mean square of 2.24. On their own k-mesh, these sums have 0.34 states per eV and atom at the Fermi level.", "The resistivity times λ is 31.5 × 10⁻¹⁶ Ω m² along a, 55.9 along b and 60.9 along c, with a harmonic mean of 45.4."]}, "run_times": {"this_property": ["r²SCAN single point with band energies, 13 runs (14 atoms, 144 k-points): from 12 s (bands at 42 k-points) to 2.2 min (bands at 1,463 k-points) on 16 vCPUs (AMD EPYC), summing to 13 min.", "BoltzTraP2, band interpolation and Boltzmann transport, 5 runs (14 atoms, 6 bands): from 2 s (42 irreducible k-points) to 13 s (1,620 irreducible k-points) on 4 vCPUs (Intel Xeon), summing to 24 s.", "BoltzTraP2, band interpolation and Boltzmann transport (14 atoms, 6 bands, 4,389 irreducible k-points): 60 s on 32 vCPUs (Intel Xeon).", "Together these used 3.9 vCPU-hours."]}}